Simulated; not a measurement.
{"formula": "La4SiBi2", "space_group": "I-42d", "property": "magnetic ordering temperature, exchange couplings and magnons", "method": {"name": "r²SCAN linear response, with a classical Monte Carlo", "program": "The DFT code and UppASD 6.0.2"}, "notes": ["The spins are turned slightly, with all the electrons free to relax, and the energy is mapped on E = −Σ J e·e over pairs of unit vectors, so a positive J favours parallel spins.", "The model leaves out anisotropy, which can hold a collinear order against a small gain.", "The Curie–Weiss temperature is much rougher than an ordering temperature, and can have the wrong sign where couplings compete.", "A coupling's neighbours are the number of such pairs that an atom of its first site has, on average.", "The values leave out spin–orbit coupling."], "caution": "Some of these results are doubtful; see the notes after them.", "structure": {"cell": {"a": 9.6, "c": 9.815}, "sites": [["La", "16e", 0.0685, 0.1952, 0.2941], ["Si", "4a", 0, 0, 0], ["Bi", "8d", 0.3878, 0.25, 0.125]], "relaxed_in": "r²SCAN+rVV10", "starting_structure": "a guess, made by putting other elements into a structure that a learned potential had relaxed, and scaling its cell"}, "values": {"curie_temperature_K": null, "mean_field_temperature_K": null, "curie_weiss_temperature_K": 182, "model_keeps_the_order": false, "magnon_bandwidth_meV": null, "mean_spins_with_what_they_induce_μB": {"La": 0.4}, "chief_couplings": [{"pair": "La–La", "distance_Å": 3.48, "neighbours": 1, "J_meV": 9.9}, {"pair": "La–La", "distance_Å": 3.83, "neighbours": 1, "J_meV": 9.6}, {"pair": "La–La", "distance_Å": 3.97, "neighbours": 1, "J_meV": 1.8}, {"pair": "La–La", "distance_Å": 4.19, "neighbours": 2, "J_meV": 2.9}, {"pair": "La–La", "distance_Å": 4.33, "neighbours": 2, "J_meV": 6.2}, {"pair": "La–La", "distance_Å": 4.51, "neighbours": 2, "J_meV": 5.4}, {"pair": "La–La", "distance_Å": 6.0, "neighbours": 1, "J_meV": 2.3}]}, "ground_state": {"method": "r²SCAN+rVV10", "program": "dft", "energy_above_hull_meV_per_atom": 19, "magnetic_order": "ferromagnetic"}, "notes_on_the_results": {"notes": ["No d or f shell in it has a moment of over 0.25 μB, so the model takes the atoms with the largest moments for its spins. Such moments needn't act as rigid spins, so its temperatures may be far off.", "In this calculation it is a metal.", "All of one atom's couplings add up to: La +47.2 meV. The model fades them out between 12 and 24 Å, and each sum is of the faded ones, though the chief couplings are given whole.", "Cooled in UppASD, the model ends in a spiral with a period of about 24 Å, 1.7 meV per spin below this order. That gain is 6.6% of the cooled state's energy. In that state the La–La pairs at 9.60 Å that are parallel in this order have a mean cosine of −0.22, and the La–La pairs at 10.21 Å that are parallel in this order have a mean cosine of −0.22.", "In a classical Monte Carlo (UppASD) the cooled state orders at 108 K, against 195 K in mean field. Since that state isn't the collinear order that was calculated, neither of its temperatures is given as a value. Couplings from small turns may not hold so far from the calculated order, so they suggest only that turning some spins would lower it. Moments this small change their size as they turn, which the model leaves out, so the temperatures may be wrong by a factor of two or more.", "The response is on a k-mesh of 216 points, with a smearing of 0.1 eV.", "A metal's distant couplings converge slowly. In our test on 142 metals of up to 16 atoms, by the force theorem, a k-mesh 1.5 times as fine, with the couplings faded out by 36 Å, changed the mean-field temperature by a median 1%. It changed those stiffnesses and magnon speeds that we would give as values by a median 3%, and one in ten by over 14%, and it reversed the order's stability against small turns in 9 of the metals.", "The remaining notes are on the crystal's structure and ground state.", "DFT often gives a metal weak moments that the real one lacks, so this one's may not be real."]}, "run_times": {"this_property": ["r²SCAN single point (14 atoms, 32 k-points, spin-polarised, light settings): 38 s on 4 vCPUs (Intel Xeon).", "r²SCAN single point with exchange couplings (14 atoms, 6×6×6 k-mesh, spin-polarised): 20 min on 60 vCPUs (Intel Xeon).", "UppASD, classical Heisenberg Monte Carlo temperature scan with the model's ground state (8 spins and 4,064 couplings per cell, supercells of some thousands of spins): 6.7 min on 2 vCPUs (AMD EPYC).", "Together these used 20 vCPU-hours."]}}